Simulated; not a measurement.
{"property": "how strain changes a point defect's energies", "host": "bixbyite Y2O3", "formula": "Y2O3", "defect": "Ca on a site of Y", "symbol": "Ca_Y", "method": "Plane-wave PAW DFT, in a supercell of 160 sites with one k-point away from Γ, Gaussian smearing of 0.01 eV and no symmetry, at 0 K and without vibrations, dispersion or spin–orbit coupling. Each charge starts from its own lowest site, structure and spin, which a search of many sites, rebonded shapes and random moves had found in r²SCAN and HSE06, without strain and with an older build. HSE06 relaxed the atoms to 0.005 eV/Å without strain, and to 0.01 at each strain of the series. DD-r²SCAN and r²SCAN each moved the atoms again, without strain. Each method has its own lattice and elastic constants, and its cutoff's middle is 510 eV in HSE06, 570 eV in DD-r²SCAN and 570 eV in r²SCAN. DD-r²SCAN is a dielectric-dependent global hybrid on r²SCAN, whose 26.7% of exact exchange is the inverse of r²SCAN's optical permittivity. Each relaxed cell was searched for lower electronic states. A strained one starts from the unstrained structure and magnetic order, so another form may come lower under strain. Dipoles come from the stress less the perfect supercell's, averaged over the defect's own symmetry. Charged formation energies have Kumagai and Oba's correction, with r²SCAN's static permittivity and its slope in the strain. Their dipoles take the band edge's own slope, in place of the program's estimated offset.", "known_error": "Against measurements, and as a share of their mean size, HSE06 missed the volumes of 12 dopants in Si, Ge, GaAs and diamond by 20% on average, the pressure shifts of 16 levels in Si, Ge, GaAs and InP by 19%, and the traceless dipoles of 6 defects in Si and diamond by 26%, with every clear sign right. Most of those levels' shifts are largely the band's own. No other host was checked, and so no oxide or nitride.", "definitions": "Strain and stress are positive in tension. The conventional cell's a lies along x and its b in the plane of x and y, and tensors are listed as xx, yy, zz, yz, xz and xy. The elastic dipole is minus the formation energy's slope in the strain, with the atoms' chemical potentials fixed. The relaxation volume is that energy's slope in the pressure, where 1 Å³ is 6.24 meV/GPa. It's the crystal's change of volume at a fixed number of sites. An atom's listed neighbours are only its nearest, and may leave out bonds that are over about a tenth longer. A charged defect's values depend on where its electrons go, and have the Fermi level tied to the valence band's top unless they name the conduction band. Where a strain splits either edge, dipoles and slopes take its mean, while the series takes the highest valence state and the lowest conduction one. Under biaxial strain the crystal is a film on the named plane with a free face, and under uniaxial stress a bar along the named direction with free sides, both by linear elasticity. Slopes are for the printed orientation under each equivalent plane or direction. The series takes at each sign the one that lowers the energy most, as if the defect could turn. The values hold only for the printed form and its copies under the host's symmetry. Any form on an unlike site or along an unlike bond wasn't strained, though it can lie close in energy and have slopes of the other sign.", "notes": ["By the search it can also take the charge 0 and +1, at which it wasn't strained."], "host_crystal": {"space_group": "Ia-3", "a_b_c_Å": {"HSE06": [10.587, 10.587, 10.587], "DD-r²SCAN": [10.566, 10.566, 10.566], "r²SCAN": [10.609, 10.609, 10.609]}, "volume_per_atom_Å3": {"HSE06": 14.83, "DD-r²SCAN": 14.75, "r²SCAN": 14.93}, "bulk_modulus_GPa": {"HSE06": 149, "DD-r²SCAN": 156, "r²SCAN": 149}, "elastic_constants_in_HSE06_GPa": {"C11": 226, "C12": 110, "C44": 76}, "band_gap_eV": {"HSE06": 5.69, "DD-r²SCAN": 6.87, "r²SCAN": 4.67}, "gap_under_pressure_meV_per_GPa": {"HSE06": 28.9, "DD-r²SCAN": 29.2, "r²SCAN": 27.2}, "dipole_to_add_per_unit_charge_for_the_conduction_band_in_HSE06_eV": [4.3, 4.3, 4.3, 0.0, 0.0, 0.0]}, "states": [{"charge": -1, "net_spin_μB": 0, "structure_in_HSE06": {"point_group_within_0.1_Å": "-3", "in_words": "One Ca has 6 O at 2.37 Å, and lies on a site of Y, which in the perfect crystal has 6 neighbours at a mean 2.28 Å.", "nearest_atoms_Å": ["Ca 0.00 0.00 0.00", "O -1.42 1.54 1.11", "O 1.42 -1.54 -1.11", "O 1.11 1.42 -1.54", "O 1.54 1.11 1.42", "O -1.11 -1.42 1.54", "O -1.54 -1.11 -1.42"]}, "Bader_charges_and_volumes_in_HSE06": "Ca +1.59 e and 12.0 Å³; the perfect host's O -1.49 e and 16.2 Å³; the perfect host's Y +2.23 e and 12.8 Å³", "elastic_dipole_eV": {"HSE06": [3.0, 3.0, 3.0, -0.3, 0.3, -0.3], "DD-r²SCAN": [2.9, 2.9, 2.9, -0.4, 0.4, -0.4], "r²SCAN": [2.6, 2.6, 2.6, -0.4, 0.4, -0.4]}, "relaxation_volume_Å3": {"HSE06": 3.2, "DD-r²SCAN": 3.0, "r²SCAN": 2.8}, "relaxation_volume_with_the_Fermi_level_at_the_conduction_band_Å3": {"HSE06": -1.4, "DD-r²SCAN": -1.7, "r²SCAN": -1.5}, "slopes_of_the_formation_energy": {"meV_per_%_of_biaxial_strain": {"(0 0 1), (0 1 0), (1 0 0)": {"HSE06": -31, "DD-r²SCAN": -29, "r²SCAN": -26}}, "meV_per_%_of_strain_under_uniaxial_stress": {"[1 1 0], [1 0 -1], [0 1 1]": {"HSE06": -8, "DD-r²SCAN": -7, "r²SCAN": -6}, "[1 -1 0], [1 0 1], [0 1 -1]": {"HSE06": -16, "DD-r²SCAN": -17, "r²SCAN": -15}}}}], "agreement_of_the_methods": "Each of the defect's volumes and slopes has 3 methods. Of the 5 that aren't close to zero, they agree on every sign, and their range is a median 15% of the largest size. With r²SCAN in a supercell of 320 sites with its own shape and k-point, the relaxation volume of the charge -1 is 2.8 Å³ against 2.8, which differs by 0% of the host's volume per atom. Its dipole's components change by up to 0.0 eV and its principal values by 0.0, of at most 3.4.", "series_in_HSE06": {"hydrostatic_pressure": {"volume_change_%": [-1.5, 0.0, 1.5], "pressure_GPa": [2.31, 0.0, -2.16], "band_gap_eV": [5.75, 5.685, 5.621], "charge_-1": {"change_in_formation_energy_meV": [44, 0, -46], "mean_distance_from_Ca_to_its_6_nearest_O_Å": [2.353, 2.369, 2.385]}}, "biaxial_strain_on_(0 0 1)_unless_another_is_named": {"strain_%": [-2.0, -1.0, 0.0, 1.0, 2.0], "stress_GPa": [-4.82, -2.34, 0.0, 2.22, 4.31], "volume_change_per_unit_strain": 1.02, "band_gap_eV": [5.732, 5.714, 5.685, 5.617, 5.537], "rise_of_the_valence_top_beyond_its_mean_slope_meV": [33, 13, 0, 23, 56], "charge_-1": {"change_in_formation_energy_meV": [18, 15, 0, -56, -128], "mean_distance_from_Ca_to_its_6_nearest_O_Å": [2.348, 2.359, 2.369, 2.38, 2.392]}}, "uniaxial_stress_along_[1 1 0]_unless_another_is_named": {"strain_%": [-1.0, 0.0, 1.0], "stress_GPa": [-1.86, 0.0, 1.8], "volume_change_per_unit_strain": 0.41, "band_gap_eV": [5.696, 5.685, 5.658], "rise_of_the_valence_top_beyond_its_mean_slope_meV": [5, 0, 8], "charge_-1": {"direction": ["[1 1 0]", null, "[1 -1 0]"], "change_in_formation_energy_meV": [1, 0, -26], "mean_distance_from_Ca_to_its_6_nearest_O_Å": [2.365, 2.369, 2.374]}}}, "run_times": ["HSE06 relaxation and search for lower states of the perfect supercell, in the DFT code (160 atoms): 39 s on one H200.", "HSE06 relaxation and search for lower states, in the DFT code (160 atoms): 38 s on one H100.", "HSE06 relaxations and searches for lower states under strain of the perfect supercell, in the DFT code, 4 runs (160 atoms): 63 to 116 s each on one H200.", "HSE06 relaxations and searches for lower states under strain, in the DFT code (160 atoms): 251 s on one H100.", "DD-r²SCAN relaxation and search for lower states of the perfect supercell, in the DFT code (160 atoms): 51 s on one H200.", "DD-r²SCAN relaxation and search for lower states, in the DFT code (160 atoms): 55 s on one H100.", "r²SCAN relaxation and search for lower states of the perfect supercell, in the DFT code (160 atoms): 117 s on 16 vCPUs (AMD EPYC).", "r²SCAN relaxation and search for lower states, in the DFT code (160 atoms): 246 s on 16 vCPUs (AMD EPYC 9755).", "r²SCAN relaxation and search for lower states of the perfect supercell, in the DFT code (320 atoms): 580 s on 32 vCPUs (AMD EPYC).", "r²SCAN relaxation and search for lower states, in the DFT code (320 atoms): 474 s on 32 vCPUs (Intel Xeon)."]}